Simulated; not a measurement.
{"material": "P4/nmm CaHBr(001) on P-3m1 Bi₄GeTe₇(0001)", "family": "junctions of semiconductors and insulators", "design": {"substrate": "Bi4GeTe7", "film": "CaHBr", "fit": 1}, "method": "Our DFT code. r²SCAN+rVV10 with PAW at 480 eV and a dipole correction, on two stoichiometric slabs that meet at one interface, in vacuum. A metal's slab is about 12 Å thick, and another's about 18 to 22 Å, or less in the densest crystals. The learned potential PET-MAD, with D3, thins the strained film, relaxes each slab's far face, and searches the placings of a few stored endings. It moves a magnetic metal, and some other magnets, only as a whole, and those thin as a usual metal does. For up to three pairs of endings, DFT then relaxes up to 6 Å on each side of the interface, with the rest of the film rigid, and the same atoms of each slab alone. The values are those of the pair with the highest work of separation less the cost of its two cuts, which is the potential's less what the bare slabs gain in DFT. Band edges are the unstrained bulk crystals' in HSE06, plus spin–orbit shifts from r²SCAN in VASP where an element is as heavy as Cu (in a magnet, only with Se, Br, Te or I). They are lined up by the atoms' potentials in each slab's middle, and followed to the interface along any field there. Where a metal's carriers enter r²SCAN's own bands, they are read just behind the relaxed atoms. The crystals were relaxed once beforehand in VASP's r²SCAN+rVV10, and PET-MAD ranked their faces.", "check_against_measurements": {"summary": "The valence offsets were compared with published measurements on 103 pairs, whatever face was measured, and the conduction offsets on 40, many of them derived from measured gaps. They were 0.91 and 0.93 eV off (root mean square). Half of the valence offsets were within 0.38 eV, but 19 missed by over 1 eV, and the worst by 3.9 eV. Sorted afterwards, those with a face that is said to be made neutral by a partly filled plane, or with a warning of a field, did no better than predicting no change, and those with a gap of over 6 eV were about 1.2 eV off. The work and the dipole are unchecked. About a fifth of the library was added after this comparison: most of its magnets, ordered alloys and semimetals, every crystal of over 24 atoms, and those with Pr, Nd or a noble gas.", "properties": {"valence offset": {"bar": "missed, with a mean error in a change of 0.92 eV, against a bar of 0.35 and 1.76 for predicting no change", "least_change_taken_as_resolved": "0.95 eV"}, "conduction offset": {"bar": "missed, with a mean error in a change of 0.70 eV, against a bar of 0.35 and 1.42 for predicting no change", "least_change_taken_as_resolved": "0.95 eV"}}}, "no_result": "The band edges of bulk Bi₄GeTe₇ couldn't be calculated, so no DFT was run on the interface. The electrons did not reach self-consistency.", "run_times": ["r²SCAN+rVV10 potentials and edges of a bulk crystal in our DFT code, 2 runs (6 to 12 atoms): 5 to 7 s each on 16 vCPUs (AMD EPYC).", "HSE06 band edges of a bulk crystal in our DFT code, 2 runs (6 to 12 atoms): 5 to 29 s each on 16 vCPUs (AMD EPYC).", "structure search with the learned potential PET-MAD and D3 (228 atoms): 307 s on 16 vCPUs (AMD EPYC)."]}